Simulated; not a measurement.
{"material": "Immm RbO(011) on R-3m NaHoS₂(0001)", "family": "junctions of semiconductors and insulators", "design": {"substrate": "NaHoS2", "film": "RbO", "fit": 1}, "method": "One abrupt interface between two stoichiometric slabs in vacuum, at 0 K, with the film strained to the substrate. Indices are on the axes of each space group's standard setting. Each crystal was relaxed beforehand in r²SCAN+rVV10 in VASP. The learned potential PET-MAD ranked its faces and endings, and with D3 chose the arrangement, and but for magnetic metals and some other magnets set the film's thinning and inner displacements and each slab's far face, which DFT holds as they are. r²SCAN+rVV10 in our DFT code (PAW, 480 eV, dipole correction) relaxed up to 6 Å on each side of the interface, and the same atoms of each slab alone, for up to three pairs of endings. The values are those of the pair with the highest work of separation less the cost of its two cuts, which is the potential's less what the bare slabs gain in DFT. Band edges are those of the unstrained bulk crystals in HSE06, plus any spin–orbit shift from r²SCAN in VASP, lined up by the atoms' potentials in each slab's middle, and followed to the interface along any field there.", "check_against_measurements": {"summary": "The valence offsets were compared with published measurements on 103 pairs, whatever face was measured, and the conduction offsets on 40, many of them derived from measured gaps. They were 0.91 and 0.93 eV off (root mean square). Half of the valence offsets were within 0.38 eV, but 19 missed by over 1 eV, and the worst by 3.9 eV. Sorted afterwards, those with a face that is said to be made neutral by a partly filled plane, or with a warning of a field, did no better than predicting no change, and those with a gap of over 6 eV were about 1.2 eV off. The work and the dipole are unchecked. About a fifth of the library was added after this comparison: most of its magnets, ordered alloys and semimetals, every crystal of over 24 atoms, and those with Pr, Nd or a noble gas.", "properties": {"valence offset": {"bar": "missed, with a mean error in a change of 0.92 eV, against a bar of 0.35 and 1.76 for predicting no change", "least_change_taken_as_resolved": "0.95 eV"}, "conduction offset": {"bar": "missed, with a mean error in a change of 0.70 eV, against a bar of 0.35 and 1.42 for predicting no change", "least_change_taken_as_resolved": "0.95 eV"}}}, "known_limit": "Where our DFT code holds a lanthanide's 4f shell in the core, it uses pslibrary's PAW files with an added f projector. That projector was set by agreement with VASP, so a repeat in VASP isn't wholly independent. Our DFT code often warns that a k-mesh, which is shifted off Γ, lacks the crystal's symmetry. For 107 bulk crystals with that warning, the HSE06 gaps were within 0.1 eV of VASP's. Its effect on the slabs is untested.", "warnings": ["The 4f electrons of Ho are held in the core, as for a trivalent atom, by pslibrary's PAW files with an added f projector that was set by agreement with VASP.", "Nothing tests how far the two crystals would react in time, or whether this interface could be grown. Other faces, endings or oxygen contents can give very different values."], "caution": "Some of these results are doubtful; see the notes after them.", "substrate": {"formula": "NaHoS2", "space_group": "R-3m", "lattice_lengths_A": [3.932, 3.932, 19.651], "face": "(0001)", "cells_in_the_ending": 2, "outer_planes_before_relaxing": "Na, S₂ at 1.8 Å", "on_the_relaxed_bare_face": "each element's outermost atom lies at a depth of 0.0 Å for Na, 1.4 Å for S and 2.9 Å for Ho", "hse06_gap_eV": 3.11, "r2scan_rvv10_gap_without_spin_orbit_coupling_eV": 2.61, "spin_orbit_coupling_included": true, "bare_ionisation_energy_eV": 3.69, "bare_electron_affinity_eV": 0.58}, "film": {"formula": "RbO", "space_group": "Immm", "lattice_lengths_A": [4.14, 5.951, 7.025], "face": "(011)", "cells_in_the_ending": 1, "outer_planes_before_relaxing": "Rb, O at 0.5 Å, O at 1.7 Å, Rb at 2.2 Å", "on_the_relaxed_bare_face": "each element's outermost atom lies at a depth of 0.0 Å for Rb and 0.5 Å for O", "note": "The lattice lengths are the unstrained crystal's, and the bare levels the strained film's.", "hse06_gap_eV": 3.5, "r2scan_rvv10_gap_without_spin_orbit_coupling_eV": 2.21, "spin_orbit_coupling_included": true, "bare_ionisation_energy_eV": 2.81, "bare_electron_affinity_eV": -0.69}, "fit": "4 cells of RbO(011) on 6 of NaHoS₂(0001), with [3-11] along [1-210], in 80.4 Å² and 136 atoms; the film is strained by +4.2% and +1.2% in the plane and −1.8% along its normal", "values": {"valence_offset_eV": 0.97, "conduction_offset_eV": 1.36, "work_of_separation_J_per_m2": 0.66, "shortest_distance_across_A": 2.15, "interface_dipole_eV": 0.09, "alignment": "staggered (type II), with the lower conduction edge in NaHoS₂ and the higher valence edge in RbO"}, "standard_errors": {}, "definitions": {"valence_offset_eV": "The film's valence edge less the substrate's.", "conduction_offset_eV": "The film's conduction edge less the substrate's.", "work_of_separation_J_per_m2": "The energy to part the interface into two relaxed slabs, with the film still strained.", "shortest_distance_across_A": "The shortest distance between an atom of the substrate and one of the film.", "interface_dipole_eV": "How far joining raises the film's levels against the substrate's, from where a common vacuum level puts them."}, "search": ["the learned potential PET-MAD, with D3's dispersion, relaxed 32 placings, and has a work of separation of 0.79 J/m² for this one", "NaHoS₂(0001) is made neutral by a partly filled outer plane, and ends, before relaxing and in 2 cells of its face, in Na, S₂ at 1.8 Å", "RbO ends, before relaxing and in one cell of its face, in Rb, O at 0.5 Å, O at 1.7 Å, Rb at 2.2 Å", "the potential has no spin, and was given Y in place of Ho"], "other_endings": [], "bonding": "shortest distance across 2.15 Å (O–Na, the film's atom first); contacts within 1.17 times their covalent radii and 0.7 Å of both atoms' shortest: O–Na 3.7 per nm² at 2.15–2.23 Å, Rb–S 7.5 per nm² at 3.39–3.74 Å", "structure": {"cell_A": [[-7.865, 0.0, 0.0], [-1.966, -10.217, 0.0], [0.0, 0.0, 50.4]], "symbols": "Na S S Ho Ho S S Na Na S S Ho Ho S S Na Na S S Ho Ho S S Na Na S S Ho Ho S S Na Na S S Ho Ho S S Na Na S S Ho Ho S S Na Na S S Ho Ho S S Na Na S S Ho Ho S S Na Na S S Ho Ho S S Na Rb O O Rb Rb O O Rb Rb O O Rb Rb O O Rb Rb O O Rb Rb O O Rb Rb O O Rb Rb O O Rb Rb O O Rb Rb O O Rb Rb O O Rb Rb O O Rb Rb O O Rb Rb O O Rb Rb O O Rb Rb O O Rb", "substrate_atoms": 72, "positions_from_the_learned_potential_A": [[-7.89, -6.83, 7.06], [-1.96, -7.94, 8.48], [-5.91, -7.95, 8.42], [-5.88, -5.67, 9.95], [-7.89, -9.09, 10.0], [-7.85, -6.8, 11.49], [-3.95, -6.82, 11.5], [-5.9, -7.95, 13.28], [-1.97, -7.95, 13.28], [-7.86, -9.08, 15.04], [-5.9, -5.68, 15.04], [-3.93, -6.81, 16.55], [-7.86, -6.81, 16.55], [-5.9, -7.95, 18.06], [-1.97, -7.95, 18.06], [-5.9, -5.68, 19.83], [-7.86, -9.08, 19.83], [-7.86, -6.79, 21.63], [-7.86, -0.0, 21.62], [-1.96, -7.95, 23.12], [-5.88, -7.95, 23.1], [-5.89, -5.7, 24.69], [-7.85, -9.08, 24.64], [-8.03, -6.92, 26.21], [-3.96, -0.02, 7.06], [-5.89, -1.13, 8.48], [-1.98, -1.14, 8.42], [-3.92, -9.07, 9.95], [-3.95, -2.28, 10.0], [-5.88, -10.2, 11.49], [-0.02, -0.01, 11.5], [-1.97, -1.14, 13.28], [-5.9, -1.14, 13.28], [-3.93, -2.27, 15.04], [-3.93, -9.08, 15.04], [-1.97, -10.22, 16.55], [-5.9, -10.22, 16.55], [-1.97, -1.14, 18.06], [-5.9, -1.14, 18.06], [-3.93, -9.08, 19.83], [-3.93, -2.27, 19.83], [-3.94, -0.02, 21.64], [-5.92, -3.4, 21.61], [-5.93, -1.16, 23.17], [-1.93, -1.14, 23.16], [-3.89, -9.06, 24.63], [-3.94, -2.28, 24.68], [-5.79, -10.1, 26.08], [-1.99, -3.42, 7.06], [-3.93, -4.54, 8.48], [-7.88, -4.55, 8.42], [-7.85, -2.26, 9.95], [-1.99, -5.69, 10.0], [-1.95, -3.39, 11.49], [-5.92, -3.42, 11.5], [-7.86, -4.54, 13.28], [-3.93, -4.54, 13.28], [-1.97, -5.68, 15.04], [-7.86, -2.27, 15.04], [-5.9, -3.41, 16.55], [-1.97, -3.41, 16.55], [-7.86, -4.54, 18.06], [-3.93, -4.54, 18.06], [-7.86, -2.27, 19.83], [-1.97, -5.68, 19.83], [-1.96, -3.4, 21.61], [-3.92, -6.81, 21.58], [-3.94, -4.54, 23.04], [-7.88, -4.51, 23.18], [-7.88, -2.27, 24.7], [-2.01, -5.66, 24.67], [-3.96, -4.53, 26.2], [-2.54, -1.86, 43.34], [-2.85, -9.68, 42.84], [-4.72, -1.23, 41.69], [-5.05, -9.07, 41.2], [-4.69, -1.22, 38.87], [-5.01, -9.02, 38.41], [-3.47, -3.2, 37.19], [-1.81, -0.78, 36.73], [-3.41, -3.13, 34.41], [-1.76, -0.71, 33.95], [-1.21, -0.0, 32.73], [-4.02, -0.13, 32.27], [-3.27, -10.06, 30.03], [-3.99, -0.22, 29.36], [-5.39, -9.64, 28.21], [-2.31, -2.09, 27.69], [-7.95, -9.53, 43.34], [-6.29, -7.13, 42.84], [-2.26, -8.89, 41.69], [-8.49, -6.51, 41.2], [-2.23, -8.88, 38.87], [-8.45, -6.47, 38.41], [-6.91, -0.65, 37.19], [-7.22, -8.44, 36.73], [-6.85, -0.57, 34.41], [-7.17, -8.38, 33.95], [-6.62, -7.66, 32.73], [-9.36, -7.81, 32.26], [-6.55, -7.62, 29.78], [-9.36, -7.89, 29.39], [-8.77, -7.16, 28.23], [-8.36, -9.99, 27.83], [-3.52, -6.97, 43.34], [-1.86, -4.57, 42.84], [-5.7, -6.34, 41.69], [-4.06, -3.96, 41.2], [-5.67, -6.33, 38.87], [-4.02, -3.92, 38.41], [-4.45, -8.31, 37.19], [-2.8, -5.89, 36.73], [-4.4, -8.23, 34.41], [-2.75, -5.82, 33.95], [-2.19, -5.11, 32.73], [-4.95, -5.28, 32.25], [-2.06, -5.17, 29.88], [-4.91, -5.35, 29.28], [-4.2, -4.42, 28.33], [-3.61, -7.36, 27.52], [-6.96, -4.42, 43.34], [-5.3, -2.02, 42.84], [-1.28, -3.78, 41.69], [-7.51, -1.41, 41.2], [-1.25, -3.77, 38.87], [-7.46, -1.36, 38.41], [-7.89, -5.76, 37.19], [-6.24, -3.33, 36.73], [-7.84, -5.68, 34.41], [-6.19, -3.27, 33.95], [-5.63, -2.55, 32.73], [-0.54, -2.71, 32.3], [-5.41, -2.6, 30.02], [-8.38, -2.91, 29.56], [-7.71, -1.81, 28.8], [-6.97, -4.08, 27.5]], "relaxed_positions_A": [[-7.89, -6.83, 7.06], [-1.96, -7.94, 8.48], [-5.91, -7.95, 8.42], [-5.88, -5.67, 9.95], [-7.89, -9.09, 10.0], [-7.85, -6.8, 11.49], [-3.95, -6.82, 11.5], [-5.9, -7.95, 13.28], [-1.97, -7.95, 13.28], [-7.86, -9.08, 15.04], [-5.9, -5.68, 15.04], [-3.93, -6.81, 16.55], [-7.86, -6.81, 16.55], [-5.9, -7.95, 18.06], [-1.97, -7.95, 18.06], [-5.9, -5.68, 19.83], [-7.86, -9.08, 19.83], [-7.86, -6.79, 21.63], [-7.86, 0.0, 21.61], [-1.96, -7.94, 23.1], [-5.88, -7.95, 23.08], [-5.89, -5.7, 24.65], [-7.85, -9.07, 24.6], [-8.03, -6.91, 26.19], [-3.96, -0.02, 7.06], [-5.89, -1.13, 8.48], [-1.98, -1.14, 8.42], [-3.92, -9.07, 9.95], [-3.95, -2.28, 10.0], [-5.88, -10.2, 11.49], [-0.02, -0.01, 11.5], [-1.97, -1.14, 13.28], [-5.9, -1.14, 13.28], [-3.93, -2.27, 15.04], [-3.93, -9.08, 15.04], [-1.97, -10.22, 16.55], [-5.9, -10.22, 16.55], [-1.97, -1.14, 18.06], [-5.9, -1.14, 18.06], [-3.93, -9.08, 19.83], [-3.93, -2.27, 19.83], [-3.93, -0.02, 21.63], [-5.92, -3.4, 21.61], [-5.93, -1.15, 23.16], [-1.93, -1.14, 23.15], [-3.89, -9.06, 24.58], [-3.94, -2.27, 24.64], [-5.79, -10.08, 26.08], [-1.99, -3.42, 7.06], [-3.93, -4.54, 8.48], [-7.88, -4.55, 8.42], [-7.85, -2.26, 9.95], [-1.99, -5.69, 10.0], [-1.95, -3.39, 11.49], [-5.92, -3.42, 11.5], [-7.86, -4.54, 13.28], [-3.93, -4.54, 13.28], [-1.97, -5.68, 15.04], [-7.86, -2.27, 15.04], [-5.9, -3.41, 16.55], [-1.97, -3.41, 16.55], [-7.86, -4.54, 18.06], [-3.93, -4.54, 18.06], [-7.86, -2.27, 19.83], [-1.97, -5.68, 19.83], [-1.96, -3.4, 21.61], [-3.92, -6.8, 21.58], [-3.94, -4.53, 23.02], [-7.87, -4.51, 23.17], [-7.87, -2.27, 24.65], [-2.01, -5.66, 24.63], [-3.95, -4.51, 26.2], [-2.55, -1.9, 43.32], [-2.86, -9.72, 42.82], [-4.73, -1.26, 41.67], [-5.06, -9.1, 41.18], [-4.7, -1.25, 38.85], [-5.02, -9.06, 38.39], [-3.48, -3.24, 37.17], [-1.82, -0.81, 36.71], [-3.42, -3.16, 34.39], [-1.77, -0.75, 33.93], [-1.22, -0.03, 32.71], [-4.02, -0.18, 32.26], [-3.26, -10.07, 30.02], [-3.99, -0.25, 29.3], [-5.36, -9.62, 28.21], [-2.34, -2.1, 27.72], [-7.96, -9.56, 43.32], [-6.3, -7.16, 42.82], [-2.27, -8.92, 41.67], [-8.5, -6.55, 41.18], [-2.24, -8.92, 38.85], [-8.46, -6.5, 38.39], [-6.92, -0.68, 37.17], [-7.23, -8.48, 36.71], [-6.86, -0.61, 34.39], [-7.18, -8.41, 33.93], [-6.63, -7.7, 32.71], [-9.38, -7.85, 32.25], [-6.56, -7.63, 29.8], [-9.36, -7.89, 29.38], [-8.78, -7.16, 28.21], [-8.39, -9.99, 27.82], [-3.53, -7.01, 43.32], [-1.87, -4.61, 42.82], [-5.71, -6.37, 41.67], [-4.07, -3.99, 41.18], [-5.68, -6.36, 38.85], [-4.03, -3.95, 38.39], [-4.46, -8.34, 37.17], [-2.81, -5.92, 36.71], [-4.41, -8.27, 34.39], [-2.76, -5.86, 33.93], [-2.2, -5.14, 32.71], [-4.97, -5.31, 32.22], [-2.05, -5.17, 29.88], [-4.92, -5.35, 29.24], [-4.19, -4.4, 28.33], [-3.63, -7.36, 27.55], [-6.98, -4.45, 43.32], [-5.31, -2.05, 42.82], [-1.29, -3.82, 41.67], [-7.52, -1.44, 41.18], [-1.26, -3.81, 38.85], [-7.47, -1.4, 38.39], [-7.9, -5.79, 37.17], [-6.25, -3.37, 36.71], [-7.85, -5.71, 34.39], [-6.2, -3.3, 33.93], [-5.64, -2.59, 32.71], [-0.55, -2.75, 32.27], [-5.4, -2.58, 30.02], [-8.39, -2.92, 29.53], [-7.71, -1.81, 28.8], [-6.98, -4.11, 27.52]], "largest_force_eV_per_A": 0.032}, "notes_on_the_results": {"warnings": ["NaHoS₂'s bare levels, and so the dipole, are those of its partly filled plane, and may be far from a real surface's. So may the line-up, where the crystals hardly bond.", "The joined cell has rearranged, moving an atom of Na in NaHoS₂ by 2.3 Å, and another search could end elsewhere."]}, "run_times": ["structure search with the learned potential PET-MAD and D3 (136 atoms): 216 s on 16 vCPUs (AMD EPYC).", "r²SCAN+rVV10 potentials and edges of a bulk crystal in our DFT code, 2 runs (4 atoms): 4 to 5 s each on 16 vCPUs (AMD EPYC).", "HSE06 band edges of a bulk crystal in our DFT code (4 atoms): 23 s on 16 vCPUs (Intel Xeon).", "HSE06 band edges of a bulk crystal in our DFT code (4 atoms): 6 s on 16 vCPUs (AMD EPYC).", "r²SCAN+rVV10 relaxation of a slab in our DFT code, 3 runs (64 to 136 atoms): 62 to 202 s each on 16 vCPUs (AMD EPYC, Intel Xeon).", "r²SCAN+rVV10 single point of a slab in our DFT code, 3 runs (64 to 136 atoms): 28 to 226 s each on 16 vCPUs (AMD EPYC, Intel Xeon)."]}